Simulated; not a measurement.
{"formula": "Hf2Nb2Al3", "space_group": "P6/mmm", "property": "Bader charges", "method": {"name": "r²SCAN, with Bader's analysis of the density", "program": "our DFT code", "known_error": "In our tests on over 100 crystals, our DFT code's and VASP's mean charges of an element differed by 0.01 e in the median, and by about 0.3 e at most, in perchlorates, where our DFT code's match a calculation with all the electrons."}, "notes": ["A Bader charge is not an oxidation state: in a salt it's usually smaller, and in an alloy it also counts how the atoms share the space.", "Our own script averages the atoms' charges, and gives any maximum of the density on a bond between two like atoms of a non-metal or metalloid to those atoms.", "Electrons between the atoms, as in an electride, count as an atom's unless the density has a maximum there.", "The values leave out spin–orbit coupling."], "structure": {"cell": {"a": 5.253, "c": 5.211}, "sites": [["Hf", "2c", "1/3", "2/3", 0], ["Nb", "2e", 0, 0, 0.2326], ["Al", "3g", 0.5, 0, 0.5]], "relaxed_in": "r²SCAN", "starting_structure": "a guess, made by putting other elements into another crystal's structure, and relaxing or resizing it with learned potentials"}, "values": {"mean_charges_e": {"Hf": 0.93, "Nb": -0.06, "Al": -0.58}, "mean_basin_volumes_Å3": {"Hf": 17.0, "Nb": 19.3, "Al": 17.3}}, "ground_state": {"method": "r²SCAN", "program": "our DFT code", "energy_above_hull_meV_per_atom": 0, "magnetic_order": "none"}, "run_times": {"this_property": ["Our DFT code, r²SCAN single point with Bader charges (7 atoms, 10×10×10 k-mesh): 21 s on 4 vCPUs (AMD EPYC)."]}}